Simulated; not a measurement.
{"series": "Selective deposition: CoCp(CO)₂ [dicarbonyl(cyclopentadienyl)cobalt] on a layer of Hacac [acetylacetone (enol)] on each surface", "what_changes": "the surface", "about": "These values are gathered from the members' own records, and the series may have further members that aren't given here. A pair of members is compared in the methods that have both. The methods disagree on it if two put it in opposite orders, each by more than any stated margin, and it's otherwise too close to tell if one is within that margin. Signs are counted likewise. A percentage is null where the mean size is within the margin. Agreement between methods doesn't show that they're right.", "quantities": [{"quantity": "the whole precursor's adsorption energy on the full layer, in eV", "methods_and_checks": ["Plane-wave PAW DFT on slabs in the DFT code. Learned potentials proposed the structures, r²SCAN+rVV10 converged them, and any other method is a single point on those. Energies have no zero-point terms. Each member has the fastest of its searched reactions, by transition-state theory at 250 °C and 10 Pa, so the sort can change along the series. A product can fall back until its by-product leaves, or until a further step uses it up, which is assumed to take a second. An H atom that splits off an arriving molecule on a metal is assumed not to return. The layer is one packing in a small periodic cell, on an ideal slab, and a missing molecule repeats in every cell. A real layer has a range of gaps, and boundaries and dirt, and can spread aside to make room. A co-reactant can also change it, as by hydrolysing a silane's remaining ligands. So these numbers don't say whether a real film grows. No barrier in a layer has been checked against a measurement. Forty cases on layers were searched again, from another seed and with twice the effort. In r²SCAN+rVV10, 76 bound states moved by 0.06 eV on average (5% of the binding), and three were lower by 0.2 to 0.9 eV. 126 reactions' tops moved by 0.15 eV (13% of their mean distance from the gas's level): 12 were lower by 0.2 to 1.3 eV, and 14 higher by 0.2 to 1.0. So the fastest rate at 250 °C moved over a hundredfold on 17 of 75 faces. Both searches share their potentials and their rules for sites, and can miss the same path. These are calculated steps on ideal slabs, and no forecast of whether or where a film grows, even where the methods agree. A rule that we built on such steps called 22 of 50 published cases of selective deposition rightly (44%), where always saying “no selectivity” gets 25."], "members": [{"member": "bare Co(0001)", "r²SCAN+rVV10": -0.57, "rev-vdW-DF2": -0.47, "optB88-vdW": -0.66}, {"member": "bare Cu(111)", "r²SCAN+rVV10": -0.75, "rev-vdW-DF2": -0.32, "optB88-vdW": -0.5}, {"member": "bare Ru(0001)", "note": "It binds more strongly beyond a barrier to its entry.", "r²SCAN+rVV10": -0.75, "rev-vdW-DF2": -0.61, "optB88-vdW": -0.83}], "agreement": {"margin": 0.1, "all methods": {"on_each_member's_sign": {"agree": 3, "disagree": 0}, "on_each_pair's_order": {"agree": 1, "disagree": 1, "too_close_to_tell": 1}}, "rev-vdW-DF2 against r²SCAN+rVV10": {"on_each_member's_sign": {"agree": 3, "disagree": 0}, "on_each_pair's_order": {"agree": 1, "disagree": 1, "too_close_to_tell": 1}, "mean_difference": 0.223, "mean_absolute_difference_as_percent_of_the_mean_size": 32.4, "mean_absolute_difference_in_changes_between_members_as_percent_of_their_mean_size": 183.3}, "optB88-vdW against r²SCAN+rVV10": {"on_each_member's_sign": {"agree": 3, "disagree": 0}, "on_each_pair's_order": {"agree": 1, "disagree": 1, "too_close_to_tell": 1}, "mean_difference": 0.0267, "mean_absolute_difference_as_percent_of_the_mean_size": 20.3, "mean_absolute_difference_in_changes_between_members_as_percent_of_their_mean_size": 188.9}}}, {"quantity": "the energy of the fastest reaction's top on the full layer, from the reactants, in eV", "methods_and_checks": ["Plane-wave PAW DFT on slabs in the DFT code. Learned potentials proposed the structures, r²SCAN+rVV10 converged them, and any other method is a single point on those. Energies have no zero-point terms. Each member has the fastest of its searched reactions, by transition-state theory at 250 °C and 10 Pa, so the sort can change along the series. A product can fall back until its by-product leaves, or until a further step uses it up, which is assumed to take a second. An H atom that splits off an arriving molecule on a metal is assumed not to return. The layer is one packing in a small periodic cell, on an ideal slab, and a missing molecule repeats in every cell. A real layer has a range of gaps, and boundaries and dirt, and can spread aside to make room. A co-reactant can also change it, as by hydrolysing a silane's remaining ligands. So these numbers don't say whether a real film grows. No barrier in a layer has been checked against a measurement. Forty cases on layers were searched again, from another seed and with twice the effort. In r²SCAN+rVV10, 76 bound states moved by 0.06 eV on average (5% of the binding), and three were lower by 0.2 to 0.9 eV. 126 reactions' tops moved by 0.15 eV (13% of their mean distance from the gas's level): 12 were lower by 0.2 to 1.3 eV, and 14 higher by 0.2 to 1.0. So the fastest rate at 250 °C moved over a hundredfold on 17 of 75 faces. Both searches share their potentials and their rules for sites, and can miss the same path. These are calculated steps on ideal slabs, and no forecast of whether or where a film grows, even where the methods agree. A rule that we built on such steps called 22 of 50 published cases of selective deposition rightly (44%), where always saying “no selectivity” gets 25."], "members": [{"member": "bare Co(0001)", "note": "CoCp(CO)₂ → Co(C₅H₅)(CO)* + CO*. Its top is a constrained structure, and no saddle. Somewhere on its path inhibitors have moved across the face, with no barrier calculated for that.", "r²SCAN+rVV10": 0.95, "rev-vdW-DF2": 1.08, "optB88-vdW": 0.8}, {"member": "bare Cu(111)", "note": "CoCp(CO)₂ → Co(C₅H₅)(CO)* + CO*. Somewhere on its path inhibitors have moved across the face, with no barrier calculated for that.", "r²SCAN+rVV10": -0.55, "rev-vdW-DF2": -0.02, "optB88-vdW": -0.16}, {"member": "bare Ru(0001)", "note": "CoCp(CO)₂ → C₇H₄CoO₂* + H*, by C–H scission. Somewhere on its path inhibitors have moved across the face, with no barrier calculated for that.", "r²SCAN+rVV10": 0.13, "rev-vdW-DF2": 0.42, "optB88-vdW": 0.35}], "agreement": {"margin": 0.1, "all methods": {"on_each_member's_sign": {"agree": 2, "disagree": 0, "too_close_to_tell": 1}, "on_each_pair's_order": {"agree": 3, "disagree": 0}}, "rev-vdW-DF2 against r²SCAN+rVV10": {"on_each_member's_sign": {"agree": 2, "disagree": 0, "too_close_to_tell": 1}, "on_each_pair's_order": {"agree": 3, "disagree": 0}, "mean_difference": 0.317, "mean_absolute_difference_as_percent_of_the_mean_size": 58.3, "mean_absolute_difference_in_changes_between_members_as_percent_of_their_mean_size": 26.7}, "optB88-vdW against r²SCAN+rVV10": {"on_each_member's_sign": {"agree": 3, "disagree": 0}, "on_each_pair's_order": {"agree": 3, "disagree": 0}, "mean_difference": 0.153, "mean_absolute_difference_as_percent_of_the_mean_size": 46.6, "mean_absolute_difference_in_changes_between_members_as_percent_of_their_mean_size": 36.0}}}, {"quantity": "the whole precursor's adsorption energy on the layer with one molecule missing, in eV", "methods_and_checks": ["Plane-wave PAW DFT on slabs in the DFT code. Learned potentials proposed the structures, r²SCAN+rVV10 converged them, and any other method is a single point on those. Energies have no zero-point terms. Each member has the fastest of its searched reactions, by transition-state theory at 250 °C and 10 Pa, so the sort can change along the series. A product can fall back until its by-product leaves, or until a further step uses it up, which is assumed to take a second. An H atom that splits off an arriving molecule on a metal is assumed not to return. The layer is one packing in a small periodic cell, on an ideal slab, and a missing molecule repeats in every cell. A real layer has a range of gaps, and boundaries and dirt, and can spread aside to make room. A co-reactant can also change it, as by hydrolysing a silane's remaining ligands. So these numbers don't say whether a real film grows. No barrier in a layer has been checked against a measurement. Forty cases on layers were searched again, from another seed and with twice the effort. In r²SCAN+rVV10, 76 bound states moved by 0.06 eV on average (5% of the binding), and three were lower by 0.2 to 0.9 eV. 126 reactions' tops moved by 0.15 eV (13% of their mean distance from the gas's level): 12 were lower by 0.2 to 1.3 eV, and 14 higher by 0.2 to 1.0. So the fastest rate at 250 °C moved over a hundredfold on 17 of 75 faces. Both searches share their potentials and their rules for sites, and can miss the same path. These are calculated steps on ideal slabs, and no forecast of whether or where a film grows, even where the methods agree. A rule that we built on such steps called 22 of 50 published cases of selective deposition rightly (44%), where always saying “no selectivity” gets 25."], "members": [{"member": "bare Co(0001)", "r²SCAN+rVV10": -2.28, "rev-vdW-DF2": -2.11, "optB88-vdW": -2.1}, {"member": "bare Cu(111)", "r²SCAN+rVV10": -1.25, "rev-vdW-DF2": -0.87, "optB88-vdW": -1.02}, {"member": "bare Ru(0001)", "r²SCAN+rVV10": -0.84, "rev-vdW-DF2": -0.69, "optB88-vdW": -0.9}], "agreement": {"margin": 0.1, "all methods": {"on_each_member's_sign": {"agree": 3, "disagree": 0}, "on_each_pair's_order": {"agree": 3, "disagree": 0}}, "rev-vdW-DF2 against r²SCAN+rVV10": {"on_each_member's_sign": {"agree": 3, "disagree": 0}, "on_each_pair's_order": {"agree": 3, "disagree": 0}, "mean_difference": 0.233, "mean_absolute_difference_as_percent_of_the_mean_size": 16.0, "mean_absolute_difference_in_changes_between_members_as_percent_of_their_mean_size": 16.0}, "optB88-vdW against r²SCAN+rVV10": {"on_each_member's_sign": {"agree": 3, "disagree": 0}, "on_each_pair's_order": {"agree": 3, "disagree": 0}, "mean_difference": 0.117, "mean_absolute_difference_as_percent_of_the_mean_size": 10.8, "mean_absolute_difference_in_changes_between_members_as_percent_of_their_mean_size": 20.1}}}, {"quantity": "the energy of the fastest reaction's top on the layer with one molecule missing, from the reactants, in eV", "methods_and_checks": ["Plane-wave PAW DFT on slabs in the DFT code. Learned potentials proposed the structures, r²SCAN+rVV10 converged them, and any other method is a single point on those. Energies have no zero-point terms. Each member has the fastest of its searched reactions, by transition-state theory at 250 °C and 10 Pa, so the sort can change along the series. A product can fall back until its by-product leaves, or until a further step uses it up, which is assumed to take a second. An H atom that splits off an arriving molecule on a metal is assumed not to return. The layer is one packing in a small periodic cell, on an ideal slab, and a missing molecule repeats in every cell. A real layer has a range of gaps, and boundaries and dirt, and can spread aside to make room. A co-reactant can also change it, as by hydrolysing a silane's remaining ligands. So these numbers don't say whether a real film grows. No barrier in a layer has been checked against a measurement. Forty cases on layers were searched again, from another seed and with twice the effort. In r²SCAN+rVV10, 76 bound states moved by 0.06 eV on average (5% of the binding), and three were lower by 0.2 to 0.9 eV. 126 reactions' tops moved by 0.15 eV (13% of their mean distance from the gas's level): 12 were lower by 0.2 to 1.3 eV, and 14 higher by 0.2 to 1.0. So the fastest rate at 250 °C moved over a hundredfold on 17 of 75 faces. Both searches share their potentials and their rules for sites, and can miss the same path. These are calculated steps on ideal slabs, and no forecast of whether or where a film grows, even where the methods agree. A rule that we built on such steps called 22 of 50 published cases of selective deposition rightly (44%), where always saying “no selectivity” gets 25."], "members": [{"member": "bare Co(0001)", "note": "CoCp(CO)₂ → Co(C₅H₅)(CO)* + CO*.", "r²SCAN+rVV10": -2.02, "rev-vdW-DF2": -1.97, "optB88-vdW": -2.01}, {"member": "bare Cu(111)", "note": "CoCp(CO)₂ → Co(C₅H₅)(CO)* + CO*. Somewhere on its path inhibitors have moved across the face, with no barrier calculated for that.", "r²SCAN+rVV10": -1.02, "rev-vdW-DF2": -0.62, "optB88-vdW": -0.75}, {"member": "bare Ru(0001)", "note": "CoCp(CO)₂ → Co(C₅H₅)(CO)* + CO*. Its top is a constrained structure, and no saddle.", "r²SCAN+rVV10": -2.5, "rev-vdW-DF2": -2.09, "optB88-vdW": -2.11}], "agreement": {"margin": 0.1, "all methods": {"on_each_member's_sign": {"agree": 3, "disagree": 0}, "on_each_pair's_order": {"agree": 2, "disagree": 0, "too_close_to_tell": 1}}, "rev-vdW-DF2 against r²SCAN+rVV10": {"on_each_member's_sign": {"agree": 3, "disagree": 0}, "on_each_pair's_order": {"agree": 3, "disagree": 0}, "mean_difference": 0.287, "mean_absolute_difference_as_percent_of_the_mean_size": 15.5, "mean_absolute_difference_in_changes_between_members_as_percent_of_their_mean_size": 24.3}, "optB88-vdW against r²SCAN+rVV10": {"on_each_member's_sign": {"agree": 3, "disagree": 0}, "on_each_pair's_order": {"agree": 2, "disagree": 0, "too_close_to_tell": 1}, "mean_difference": 0.223, "mean_absolute_difference_as_percent_of_the_mean_size": 12.1, "mean_absolute_difference_in_changes_between_members_as_percent_of_their_mean_size": 25.7}}}]}